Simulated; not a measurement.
{"subject": "a clean grain boundary", "material": "MoSi2 (C11b)", "boundary": "(314) twin boundary", "method": "Plane-wave PAW DFT in our DFT code, at 0 K, without vibrations or spin–orbit coupling. The cell is a periodic bicrystal of 78 atoms, with two equivalent boundaries about 12 Å apart. r²SCAN relaxed its atoms (to 0.01 eV/Å, from a shaken start in place of the program's test for saddles) and its third vector, with the other two held at r²SCAN's bulk lattice. The boundary's energy is the bicrystal's excess over the perfect crystal, on the same k-points in the plane. The work of separation is the energy to part one boundary into two faces in the same repeat, so it has no plastic work and no larger reconstruction. The faces are as the cut leaves them, and may keep part of the boundary. r²SCAN relaxed the faces on a coarser mesh, and their energy is on the bicrystal's. The values in PBEsol and RPBE are single points on r²SCAN's structures, scaled evenly to each method's own bulk volume. The bicrystal's mesh has 80 k-points, a Gaussian smearing of 0.15 eV is extrapolated to none, and the smooth cutoff's middle is 450 eV in r²SCAN, 450 eV in PBEsol and 450 eV in RPBE. The search for lower electronic states was on for these energies.", "search": "Potentials only proposed the structures. 3,082 trials, many with annealing, varied the grains' slide and the boundary's number of atoms, in repeats of up to 2 coincidence cells, at the crystal's own composition. Most ran on the learned potential NEP89, and the learned potential PET-MAD ranked the best. The first two searches, which were independent, did not end on the same energy. r²SCAN relaxed 5 candidates, and this is the lowest that ended soundly, or the simplest within 0.003 J/m² plus 0.7% of it. The cut is the weakest that the potential found among 75 flat and wavy ones.", "lab_check": "Our energies of conducting compounds' boundaries have no lab check, as we found no usable measurement.", "our_tests": "These are of samples from all our crystals. Of 62 boundaries searched again, about three times as long and from other seeds, 4 fell by 3 to 5% in energy and no other by over 1%. In 30, grains 1.7 times as thick changed the energy by 1.3% on average (at most 6.5%), and the excess volume by 0.03 Å (10% of its mean). Relaxing 13 again, with no symmetry and the program's own tolerances and test for saddles, left 12 within 0.5%, while one grain of the other transformed. On six, VASP's r²SCAN was within 3% of our DFT code's in the work of separation, and in the energy within 4%, or 0.003 J/m² for a twin of 0.02.", "doubts": ["Its work of separation is an upper bound, as a larger repeat or a further search may find a weaker cut."], "geometry": {"relation": "The upper grain is the lower one turned by 180° about the boundary's normal.", "disorientation_deg": 65, "lower_grain's_directions": {"x": "[11-1]"}, "r²SCAN_lattice_constants_A": [3.202, 3.202, 7.818], "in_series": ["twins by 180° about the boundary's normal"]}, "boundary_energy_J_m2": {"r²SCAN": 2.062, "PBEsol": 2.096, "RPBE": 1.888}, "work_of_separation_J_m2": {"r²SCAN": 2.91, "PBEsol": 3.25, "RPBE": 2.44}, "agreement": "The methods agree on the sign of the boundary's energy, and span 10% of r²SCAN's value. The methods agree on the sign of the work of separation, and span 28% of r²SCAN's value.", "r²SCAN_form": {"about": "A bond joins unlike atoms within 3.28 Å, so any between like atoms go uncounted. An atom is disturbed if its nearest shells, of twelve or more atoms, lie, as a root mean square, over a tenth of the shortest bond from their places in either grain. A hole's radius is the distance from its middle to the nearest nucleus. Counts are for one boundary.", "excess_volume_A3_per_A2": 0.15, "repeat_in_coincidence_cells": 1, "repeat's_area_A2": 44.6, "the_boundary's_plane_is": "no mirror or glide plane", "disturbed_atoms_per_nm2": 42.6, "net_bonds_missing_per_nm2": 9.0, "bonds_cut_in_separation_per_nm2": 26.9, "shortest_distances_A": {"bicrystal": {"Mo–Mo": 3.1, "Mo–Si": 2.42, "Si–Si": 2.24}, "bulk": {"Mo–Mo": 3.2, "Mo–Si": 2.6, "Si–Si": 2.58}}, "roomiest_hole's_radius_A": {"bicrystal": 2.29, "bulk": 1.73}}, "r²SCAN_sites": {"about": "The 12 most disturbed of the boundary's unlike sites, and then the bulk's.", "columns": ["element", "height_over_the_boundary_A", "in_each_repeat", "bonds", "shortest_bond_A", "mean_bond_A", "voronoi_volume_A3"], "rows": [["Si", -0.41, 1, 5, 2.55, 2.75, 13.3], ["Mo", 0.49, 1, 9, 2.42, 2.54, 13.8], ["Si", 0.85, 1, 5, 2.5, 2.63, 14.0], ["Si", -1.0, 1, 5, 2.42, 2.59, 13.4], ["Si", 0.65, 1, 4, 2.51, 2.58, 13.7], ["Si", -1.49, 1, 4, 2.45, 2.52, 13.7], ["Mo", 1.24, 1, 8, 2.51, 2.6, 14.7], ["Si", -0.49, 1, 4, 2.48, 2.55, 13.7], ["Mo", -0.71, 1, 9, 2.42, 2.65, 14.3], ["Si", 1.78, 1, 5, 2.46, 2.58, 12.8], ["Si", -2.42, 1, 4, 2.47, 2.57, 12.7], ["Si", 2.24, 1, 6, 2.51, 2.69, 14.5], ["Mo", "bulk", null, 10, 2.6, 2.61, 13.3], ["Si", "bulk", null, 5, 2.6, 2.61, 13.4]]}, "r²SCAN_other_forms": [{"repeat_in_coincidence_cells": 1, "boundary_energy_J_m2": 2.119, "excess_volume_A3_per_A2": 0.24}, {"repeat_in_coincidence_cells": 1, "boundary_energy_J_m2": 2.335, "excess_volume_A3_per_A2": 0.23}], "r²SCAN_structure": {"about": "The relaxed bicrystal, in Cartesian Å. One boundary lies at z = 11.84, and the other at about 0.", "cell": [[4.517, 0.0, 0.0], [-2.248, 9.867, 0.0], [0.0, 0.0, 23.672]], "atoms": ["Mo 2.87 0.67 0.49", "Si 1.80 8.33 0.65", "Si 2.97 5.93 0.85", "Mo -0.57 3.48 1.24", "Si 0.62 1.13 1.78", "Si -0.45 8.71 1.81", "Mo 0.64 6.38 2.03", "Si 1.68 3.99 2.24", "Si 2.88 1.78 2.76", "Mo 1.77 9.19 3.05", "Si 2.89 6.88 3.28", "Si -0.53 4.53 3.54", "Mo 0.61 2.21 3.98", "Si -0.50 9.74 4.25", "Si 0.63 7.38 4.49", "Mo 1.74 5.07 4.77", "Si 2.86 2.75 5.15", "Si 4.02 0.41 5.44", "Mo -1.64 7.91 5.71", "Si -0.54 5.57 5.98", "Si 0.64 3.26 6.33", "Mo 1.75 0.92 6.64", "Si 0.61 8.46 6.92", "Si 1.73 6.07 7.12", "Mo 2.89 3.79 7.53", "Si 4.00 1.45 7.86", "Si -1.65 8.96 8.08", "Mo -0.55 6.63 8.40", "Si 0.63 4.28 8.76", "Si 1.81 1.98 9.04", "Mo 0.60 9.48 9.30", "Si 1.66 7.04 9.42", "Si 2.94 4.88 10.01", "Mo -0.45 2.55 10.24", "Si 0.56 0.28 10.35", "Si -0.69 7.29 10.83", "Mo 0.68 5.32 11.12", "Si 1.84 3.13 11.34", "Si 1.60 8.26 11.43", "Mo -0.60 9.20 12.32", "Si 0.47 1.53 12.48", "Si -0.70 3.94 12.69", "Mo 2.83 6.39 13.07", "Si 1.65 8.74 13.61", "Si 2.72 1.16 13.64", "Mo 1.63 3.49 13.87", "Si 0.59 5.88 14.07", "Si -0.61 8.09 14.59", "Mo 0.50 0.68 14.88", "Si -0.63 2.98 15.12", "Si 2.79 5.34 15.37", "Mo 1.66 7.66 15.82", "Si 2.77 0.13 16.09", "Si 1.64 2.49 16.33", "Mo 0.53 4.80 16.61", "Si -0.59 7.12 16.98", "Si -1.75 9.46 17.28", "Mo 3.91 1.95 17.54", "Si 2.81 4.29 17.81", "Si 1.63 6.61 18.16", "Mo 0.52 8.95 18.47", "Si 1.66 1.41 18.76", "Si 0.53 3.80 18.95", "Mo -0.62 6.08 19.36", "Si -1.73 8.42 19.70", "Si 3.92 0.90 19.92", "Mo 2.82 3.23 20.24", "Si 1.64 5.59 20.60", "Si 0.46 7.89 20.88", "Mo 1.67 0.39 21.14", "Si 0.61 2.83 21.26", "Si -0.67 4.99 21.84", "Mo 2.72 7.32 22.08", "Si 1.71 9.59 22.18", "Si 2.96 2.58 22.67", "Mo 1.59 4.55 22.96", "Si 0.43 6.74 23.18", "Si 0.67 1.61 23.26"]}, "run_times": ["search for the boundary's low forms, on the learned potential NEP89 (in LAMMPS) and the learned potential PET-MAD, 4 runs: 588 to 1,167 s each on 16 vCPUs (AMD EPYC, Intel Xeon).", "r²SCAN relaxation of the bulk, in our DFT code (3 atoms): 138 s on 16 vCPUs (AMD EPYC).", "r²SCAN relaxation of one form of the boundary, with single points of it and of the perfect crystal, in our DFT code, 4 runs (78 to 90 atoms): 243 to 636 s each on 16 vCPUs (AMD EPYC, Intel Xeon).", "r²SCAN relaxation of one form of the boundary, with single points of it and of the perfect crystal, in our DFT code (162 atoms): 346 s on 32 vCPUs (AMD EPYC).", "r²SCAN single points of the bicrystal and the perfect crystal, in our DFT code, 3 runs (78 to 90 atoms): 537 to 651 s each on 16 vCPUs (AMD EPYC, Intel Xeon).", "search for the weakest cut, on the learned potential PET-MAD (78 atoms): 112 s on 16 vCPUs (AMD EPYC).", "r²SCAN relaxation and single point of the cleaved cell, in our DFT code (78 atoms): 627 s on 16 vCPUs (AMD EPYC).", "PBEsol relaxation of the bulk, in our DFT code (3 atoms): 99 s on 16 vCPUs (AMD EPYC).", "PBEsol single points of the bicrystal and the perfect crystal, in our DFT code (78 atoms): 218 s on 16 vCPUs (AMD EPYC).", "PBEsol single point of the cleaved cell, in our DFT code (78 atoms): 283 s on 16 vCPUs (AMD EPYC).", "RPBE relaxation of the bulk, in our DFT code (3 atoms): 151 s on 16 vCPUs (AMD EPYC).", "RPBE single points of the bicrystal and the perfect crystal, in our DFT code (78 atoms): 553 s on 16 vCPUs (Intel Xeon).", "RPBE single point of the cleaved cell, in our DFT code (78 atoms): 308 s on 16 vCPUs (AMD EPYC)."]}